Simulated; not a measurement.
{"reaction": "Ru(CH2CHCHCH2)(CO)2 + H2 → RuH2(CH2CHCHCH2)(CO)2", "what": "Oxidative addition in the gas: the metal inserts into the H–H bond of H2.", "abbreviations": {"CH2CHCHCH2": "butadiene"}, "about": "One reaction of two uncharged molecules in the gas. The first is a precursor for atomic layer or chemical vapour deposition, a fragment of one or the product of its earlier exchanges, and the other a co-reactant, etchant, by-product or radical that it may meet. Such reactions run where doses overlap, and are only analogues of those on a surface. The reaction was listed by rule, so the same pair may react faster in another way, and its molecules may never have been made. Each is taken as a monomer, though some, such as BH3 and many of Al's, dimerise. Formulas show which atoms are joined, and no multiple bonds.", "method": {"program": "PySCF 2.15.1, in Gaussian basis sets with density fitting. Elements beyond Kr have scalar-relativistic core potentials, and lighter ones no relativity.", "search": "The learned potential OrbMol-v2 searched each molecule's shapes, conformers and spins. It sought the path from random guesses with the bonds half made, and by drawing the free molecules together, and followed each saddle down on both sides. Isomers of one complex are taken to interconvert freely.", "structures": "The lowest few forms of each molecule and the lowest path's saddles were relaxed in ωB97X-D3(BJ), in def2-TZVP with def2-SVP on C and H. So were that path's intermediates, and the reactants' complex and the deepest one where the potential binds them by over 34 kJ/mol, in one whole spin. That functional also gave the harmonic vibrations (by finite differences), the dipoles, the Mayer bond orders and the Hirshfeld charges, whose free atoms are spherical, spin-restricted Hartree–Fock ones.", "energies": "Single points on those structures in def2-TZVPD, with no counterpoise correction. ωB97M-V is the main method, and each molecule has the spin that is lowest in it. Open shells are unrestricted, and so is a singlet saddle, pair's complex or molecule with a partly filled d shell, where ωB97X-D3(BJ) finds that lower. Those states were tested for stability only in that functional, from which the others start. The d⁰ molecules of Cr, Ru and Os were tested too, unless a doubt says otherwise, but are taken as open shells only where all four functionals prefer that by 8 kJ/mol or more, since exact exchange favours it. Other singlet molecules are restricted and untested. r²SCAN has no exact exchange, and usually puts barriers too low. Spin–orbit coupling is left out, but for the levels of free O, OH and halogen atoms, which are from separate first-order PBE0 runs in our DFT code.", "CCSD(T)": "On restricted Hartree–Fock orbitals with a frozen core, in def2-TZVPP, plus MP2's change on going to def2-QZVPP. It isn't extrapolated to a complete basis. Transition metals' outer s and p shells, and the d shells of Ga to Br and In to I, are correlated in these valence bases with no counterpoise correction, which overbinds their saddles and complexes (by up to 26 kJ/mol, or 39%, in a few tests in MP2).", "thermal_terms": "Ideal gases at 1 bar, of rigid rotors with unscaled harmonic vibrations, each in one conformer. The entropy of modes under about 100 cm⁻¹ is damped by Grimme's formula. All the methods share these terms.", "rates": "Transition-state theory from the free reactants over each saddle, with Eckart's tunnelling. That is in series with their meeting, as hard spheres 5 Å across, and with the products' parting, by detailed balance with such a meeting (or for a single product, with its falling apart at kT/h). They're forward rates, in the limit of high pressure, with any complex in a steady state. An error of 10 kJ/mol changes one eightfold at 300 °C. The shared entropies' error can be tenfold too, and isn't in the spread."}, "known_errors": ["Against measurements on small molecules, ωB97M-V missed three of our five marks. Its reaction enthalpies are off by 7 kJ/mol on average (8%) in 27 cases with no transition metal, which passed, and by 20 (24%) in 14 with one, which missed. Its 16 rates of abstraction are off threefold on average, which passed. Its 12 other rates are off twentyfold, and their changes between like cases by 106%, which missed. The worst are its only two of transition metals: Ti(NMe2)4 with NH3 is ten million times too slow, for no known reason, and Fe(CO)4 with H2, which changes spin, 20,000 times too fast. Its 20 activation energies are off by 7 kJ/mol (42%), which missed. In that order CCSD(T), which lacks that Ti case, is off by 6%, 16%, elevenfold, eightfold and 21%. Four more cases have no calculated rate. Nearly all the rates are of silanes and germanes, and none is of Mo, W, Ru, Rh or Ir, nor of an exchange between centres, a silylation, an addition to an oxo or a transfer of O.", "In 47 random cases with a rate, most of them small, a separate search from other random starts gave one over ten times higher in 1 (2%), by 300,000 times, and over ten times lower in 2.", "DFT refines only the potential's lowest saddle for a stage, unless that fails. "], "molecules": {"Ru(CH2CHCHCH2)(CO)2": {"spin": "singlet", "charges_e": ["Ru +0.31"], "dipole_D": 2.43, "symmetry_number": 1}, "H2": {"spin": "singlet", "reacting_bonds": ["H–H 0.76 Å, order 1.00"], "dipole_D": 0.0, "symmetry_number": 2}, "RuH2(CH2CHCHCH2)(CO)2": {"search": "This form is from a further search, which started from a like molecule's form. It's 15 kJ/mol under the first search's in ωB97M-V, from which the path was sought.", "spin": "singlet", "reacting_bonds": ["Ru–H 1.63 Å, order 0.74", "Ru–H 1.65 Å, order 0.76"], "charges_e": ["Ru +0.27"], "dipole_D": 2.18, "symmetry_number": 1}}, "the_parted_bond_in_the_product": "H–H 3.20 Å, order 0.00", "reaction_enthalpy_at_298_K_kJ_mol": {"ωB97M-V": -55.5, "PW6B95-D3(BJ)": -36.5, "PBE0-D3(BJ)": -50.4, "r²SCAN-D4": -50.2, "CCSD(T)": -52.5, "range": "19.0 kJ/mol, 39% of their mean size", "signs": "agree"}, "of_which_zero_point_kJ_mol": 15.0, "reaction_entropy_at_298_K_J_mol_K": -115.2, "ωB97M-V_reaction_free_energy_at_1_bar_kJ_mol": {"100 °C": -12.4, "200 °C": -0.4, "300 °C": 11.7, "400 °C": 23.7}, "paths": [{"whole_spin": "singlet", "tries": 264, "path": "The lowest found. A lower one may exist.", "stages": [{"no_barrier": "On the potential the free reactants can fall together into an intermediate with both the old and the new bonds with no barrier. ωB97X-D3(BJ) single points at 22 places on that approach, from +5 to -88 kJ/mol over those molecules in their lowest spins, show none over 4 kJ/mol, though one between two of them wouldn't show, and that functional and basis tend to bind more than ωB97M-V does."}, {"no_saddle_in_DFT": "The potential has one between an intermediate with both the old and the new bonds and the product. DFT converged one from it, but its descents didn't reach those minima.", "electronic_energy_of_the_potentials_saddle_over_the_free_reactants_kJ_mol": {"ωB97M-V": -68.4, "PW6B95-D3(BJ)": -50.8, "PBE0-D3(BJ)": -62.8, "r²SCAN-D4": -60.2, "range": "17.6 kJ/mol, 29% of their mean size", "signs": "agree"}}], "lowest_complexes_found": [{"what": "an intermediate with both the old and the new bonds", "enthalpy_over_the_free_reactants_at_298_K_kJ_mol": {"ωB97M-V": -76.1, "PW6B95-D3(BJ)": -62.0, "PBE0-D3(BJ)": -74.2, "r²SCAN-D4": -69.2, "range": "14.1 kJ/mol, 20% of their mean size", "signs": "agree"}, "entropy_at_298_K_J_mol_K": -123.6, "parting": ["H–H 0.88 Å, order 0.60"], "forming": ["Ru–H 1.76 Å, order 0.35", "Ru–H 1.75 Å, order 0.35"], "charge_on_the_first_reactants_atoms_e": -0.02}]}], "rates": {"no_saddle": "The methods enter only by the reaction's free energy, so their agreement says nothing of the rate's error.", "°C": [100, 200, 300, 400], "log10_rate_constant_cm3_per_molecule_and_s": {"ωB97M-V": [-8.8, -8.8, -8.7, -8.7], "PW6B95-D3(BJ)": [-8.8, -8.9, -9.1, -9.3], "PBE0-D3(BJ)": [-8.8, -8.8, -8.7, -8.8], "r²SCAN-D4": [-8.8, -8.8, -8.7, -8.8], "CCSD(T)": [-8.8, -8.8, -8.7, -8.8], "range": [0.0, 0.1, 0.4, 0.6]}, "ωB97M-V_log10_chance_per_collision": [0.0, 0.0, 0.0, 0.0], "ωB97M-V_limited_at_300_°C_by": "the reactants' meeting, so this is only a ceiling, and the need to line up can make the real rate far lower"}, "doubts": ["A single product has to lose its energy in collisions, so at a reactor's low pressure the rate can be far lower, or the product may fall apart in another way.", "Some of these results are doubtful; see the notes after them."], "notes_on_the_results": {"doubts": ["In ωB97X-D3(BJ) RuH2(CH2CHCHCH2)(CO)2 has a singlet form at least 48 kJ/mol lower, in which a new C–H bond has formed, so it may not last.", "A stage of the singlet path has no saddle in DFT, and its rate takes that stage to be no bottleneck.", "The product's values are for its lowest isomer, whose new ligands are 155° apart. The path may end in a higher isomer that has them side by side, and no way between the two was sought."]}, "run_times": ["search over shapes, conformers and spins, with the learned potential OrbMol-v2, 3 runs (2 to 17 atoms): 12 to 137 s each on 4 vCPUs (AMD EPYC, Intel Xeon).", "ωB97X-D3(BJ) relaxations and vibrations, and single points in four functionals, in PySCF, 2 runs (15 to 17 atoms): 1,144 to 3,118 s each on 8 vCPUs (AMD EPYC).", "ωB97X-D3(BJ) relaxations and vibrations, and single points in four functionals, in PySCF (2 atoms): 8 s on 4 vCPUs (AMD EPYC).", "search for a reaction's path, with the learned potential OrbMol-v2, 2 runs (17 atoms): 562 to 774 s each on 16 vCPUs (AMD EPYC).", "ωB97X-D3(BJ) single points along a path, in PySCF (17 atoms): 445 s on 8 vCPUs (AMD EPYC).", "ωB97X-D3(BJ) saddle search and vibrations, and single points in four functionals, in PySCF (17 atoms): 5,664 s on 8 vCPUs (AMD EPYC).", "ωB97X-D3(BJ) relaxation of a complex, its vibrations, and single points in four functionals, in PySCF (17 atoms): 1,337 s on 8 vCPUs (AMD EPYC).", "CCSD(T) in a triple-zeta basis, and MP2 in that and a quadruple-zeta one, in PySCF, 2 runs (15 to 17 atoms): 4,381 to 4,504 s each on 32 vCPUs (AMD EPYC).", "CCSD(T) in a triple-zeta basis, and MP2 in that and a quadruple-zeta one, in PySCF (2 atoms): 4 s on 4 vCPUs (AMD EPYC).", "ωB97X-D3(BJ) relaxations and vibrations, and single points in four functionals, in PySCF (17 atoms): 711 s on 16 vCPUs (Intel Xeon)."]}